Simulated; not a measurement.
{"reaction": "RuHF4 + AlH3 → RuH2F3 + AlH2F", "what": "Exchange of ligands in the gas: F on Ru changes places with H on the Al of AlH3.", "about": "One reaction of two uncharged molecules in the gas. The first is a precursor for atomic layer or chemical vapour deposition, a fragment of one or the product of its earlier exchanges, and the other a co-reactant, etchant, by-product or radical that it may meet. Such reactions run where doses overlap, and are only analogues of those on a surface. The reaction was listed by rule, so the same pair may react faster in another way, and its molecules may never have been made. Each is taken as a monomer, though some, such as BH3 and many of Al's, dimerise. Formulas show which atoms are joined, and no multiple bonds.", "method": {"program": "PySCF 2.15.1, in Gaussian basis sets with density fitting. Elements beyond Kr have scalar-relativistic core potentials, and lighter ones no relativity.", "search": "The learned potential OrbMol-v2 searched each molecule's shapes, conformers and spins. It sought the path from random guesses with the bonds half made, and by drawing the free molecules together, and followed each saddle down on both sides. Isomers of one complex are taken to interconvert freely.", "structures": "The lowest few forms of each molecule and the lowest path's saddles were relaxed in ωB97X-D3(BJ), in def2-TZVP with def2-SVP on C and H. So were that path's intermediates, and the reactants' complex and the deepest one where the potential binds them by over 34 kJ/mol, in one whole spin. That functional also gave the harmonic vibrations (by finite differences), the dipoles, the Mayer bond orders and the Hirshfeld charges, whose free atoms are spherical, spin-restricted Hartree–Fock ones. A structure that is marked as repeated is ωB97X-V's instead, as are its vibrations.", "energies": "Single points on those structures in def2-TZVPD, with no counterpoise correction. ωB97M-V is the main method, and each molecule has the spin that is lowest in it. Open shells are unrestricted, and so is a singlet saddle, pair's complex or molecule with a partly filled d shell, where ωB97X-D3(BJ) finds that lower. Those states were tested for stability only in that functional, from which the others start. The d⁰ molecules of Cr, Ru and Os were tested too, unless a doubt says otherwise, but are taken as open shells only where all four functionals prefer that by 8 kJ/mol or more, since exact exchange favours it. Other singlet molecules are restricted and untested. r²SCAN has no exact exchange, and usually puts barriers too low. Spin–orbit coupling is left out, but for the levels of free O, OH and halogen atoms, which are from separate first-order PBE0 runs in our DFT code.", "CCSD(T)": "On restricted Hartree–Fock orbitals with a frozen core, in def2-TZVPP, plus MP2's change on going to def2-QZVPP. It isn't extrapolated to a complete basis. Transition metals' outer s and p shells, and the d shells of Ga to Br and In to I, are correlated in these valence bases with no counterpoise correction, which overbinds their saddles and complexes (by up to 26 kJ/mol, or 39%, in a few tests in MP2).", "thermal_terms": "Ideal gases at 1 bar, of rigid rotors with unscaled harmonic vibrations, each in one conformer. The entropy of modes under about 100 cm⁻¹ is damped by Grimme's formula. All the methods share these terms.", "rates": "Transition-state theory from the free reactants over each saddle, with Eckart's tunnelling. That is in series with their meeting, as hard spheres 5 Å across, and with the products' parting, by detailed balance with such a meeting (or for a single product, with its falling apart at kT/h). They're forward rates, in the limit of high pressure, with any complex in a steady state. An error of 10 kJ/mol changes one eightfold at 300 °C. The shared entropies' error can be tenfold too, and isn't in the spread."}, "known_errors": ["Against measurements on small molecules, ωB97M-V missed three of our five marks. Its reaction enthalpies are off by 7 kJ/mol on average (8%) in 27 cases with no transition metal, which passed, and by 20 (24%) in 14 with one, which missed. Its 16 rates of abstraction are off threefold on average, which passed. Its 12 other rates are off twentyfold, and their changes between like cases by 106%, which missed. The worst are its only two of transition metals: Ti(NMe2)4 with NH3 is ten million times too slow, for no known reason, and Fe(CO)4 with H2, which changes spin, 20,000 times too fast. Its 20 activation energies are off by 7 kJ/mol (42%), which missed. In that order CCSD(T), which lacks that Ti case, is off by 6%, 16%, elevenfold, eightfold and 21%. Four more cases have no calculated rate. Nearly all the rates are of silanes and germanes, and none is of Mo, W, Ru, Rh or Ir, nor of an exchange between centres, a silylation, an addition to an oxo or a transfer of O.", "In 47 random cases with a rate, most of them small, a separate search from other random starts gave one over ten times higher in 1 (2%), by 300,000 times, and over ten times lower in 2.", "DFT refines only the potential's lowest saddle for a stage, unless that fails. "], "caution": "Some of these results are doubtful; see the notes after them.", "molecules": {"RuHF4": {"spin": "quartet", "reacting_bonds": ["Ru–F 1.83 Å, order 0.88"], "charges_e": ["Ru +0.88"], "dipole_D": 0.58, "symmetry_number": 4}, "AlH3": {"spin": "singlet", "reacting_bonds": ["Al–H 1.59 Å, order 0.95"], "charges_e": ["Al +0.49"], "dipole_D": 0.0, "symmetry_number": 6}, "RuH2F3": {"spin": "doublet", "reacting_bonds": ["Ru–H 1.53 Å, order 0.94"], "charges_e": ["Ru +0.71"], "dipole_D": 0.96, "symmetry_number": 1}, "AlH2F": {"spin": "singlet", "reacting_bonds": ["Al–F 1.66 Å, order 1.08"], "charges_e": ["Al +0.61"], "dipole_D": 1.37, "symmetry_number": 2}}, "reaction_enthalpy_at_298_K_kJ_mol": {"ωB97M-V": -102.2, "PW6B95-D3(BJ)": -96.0, "PBE0-D3(BJ)": -82.6, "r²SCAN-D4": -55.6, "CCSD(T)": -101.8, "range": "46.6 kJ/mol, 53% of their mean size", "signs": "agree"}, "of_which_zero_point_kJ_mol": 7.5, "reaction_entropy_at_298_K_J_mol_K": 22.7, "ωB97M-V_reaction_free_energy_at_1_bar_kJ_mol": {"100 °C": -110.7, "200 °C": -112.8, "300 °C": -114.8, "400 °C": -116.8}, "paths": [{"whole_spin": "doublet", "tries": 216, "path": "The lowest that one search found. A lower one may exist.", "another_search": "Those tries were in two searches, of which the other gave a path that DFT didn't confirm whole.", "stages": [{"no_barrier": "On the potential the free reactants can fall together into the products' complex with no barrier. ωB97X-D3(BJ) single points at 20 places on that approach, from +51 to -310 kJ/mol over those molecules in their lowest spins, show none over 4 kJ/mol, though one between two of them wouldn't show, and that functional and basis tend to bind more than ωB97M-V does."}]}, {"whole_spin": "quartet", "tries": 240, "path": "The lowest found. A lower one may exist.", "stages": [{"repeated": "So it was repeated in ωB97X-V, which gave any structure and vibrations here. ", "saddle_between": "an intermediate with both the old and the new bonds and the products' complex, by descents in DFT", "imaginary_mode_cm-1": "174i", "enthalpy_over_the_free_reactants_at_298_K_kJ_mol": {"ωB97M-V": -140.1, "PW6B95-D3(BJ)": -141.5, "PBE0-D3(BJ)": -136.8, "r²SCAN-D4": -140.3, "CCSD(T)": -140.3, "range": "4.7 kJ/mol, 3% of their mean size", "signs": "agree"}, "of_which_zero_point_kJ_mol": 9.3, "entropy_at_298_K_J_mol_K": -144.5, "parting": ["Ru–F 2.36 Å, order 0.25", "Al–H 1.87 Å, order 0.28"], "forming": ["Ru–H 1.75 Å, order 0.65", "Al–F 1.73 Å, order 0.73"], "other_bonds_between_the_two": ["Ru–Al 3.06 Å, order 0.16"], "charge_on_the_first_reactants_atoms_e": -0.06, "spin_on_them": 2.8, "structure_Å": "Ru 0.00 0.00 0.00; F 0.71 1.59 -0.57; F -0.39 0.68 1.65; F -0.76 -1.61 0.41; F 1.40 -1.11 -1.55; H 1.37 -0.47 0.53; Al 0.29 -1.00 -2.87; H -0.75 -0.14 -1.58; H -0.50 -2.33 -3.15; H 0.63 0.15 -3.89"}]}], "rates": {"whole_spin": "doublet", "no_saddle": "The methods enter only by the reaction's free energy, so their agreement says nothing of the rate's error.", "°C": [100, 200, 300, 400], "log10_rate_constant_cm3_per_molecule_and_s": {"hard spheres": [-9.4, -9.3, -9.3, -9.2]}, "ωB97M-V_log10_chance_per_collision": [0.0, 0.0, 0.0, 0.0], "ωB97M-V_limited_at_300_°C_by": "the reactants' meeting, so this is only a ceiling, and the need to line up can make the real rate far lower"}, "doubts": ["Some of these results are doubtful; see the notes after them."], "notes_on_the_results": {"caution": ["No quartet minimum was found for RuH2F3. In ωB97X-D3(BJ) every such start rearranged, the best to a form at least 186 kJ/mol lower, in which a new F–H bond has formed and a ligand has left the Ru. So the values below are for a high-lying doublet, and not for what the pair would really form."], "doubts": ["In ωB97X-D3(BJ) RuH2F3 has a quartet form at least 186 kJ/mol lower, in which a new F–H bond has formed and a ligand has left the Ru, so it may not last.", "In DFT the quartet path stops at an intermediate, and the rest of the way wasn't followed, so a higher saddle may have been missed.", "The rate is the doublet path's, which the reactants in their lowest spins can reach only by a change of spin. That crossing wasn't calculated, and can make it far slower."]}, "run_times": ["search over shapes, conformers and spins, with the learned potential OrbMol-v2, 4 runs (4 to 6 atoms): 10 to 28 s each on 4 vCPUs (AMD EPYC, Intel Xeon).", "ωB97X-D3(BJ) relaxations and vibrations, and single points in four functionals, in PySCF, 2 runs (6 atoms): 1,166 to 3,064 s each on 16 vCPUs (AMD EPYC).", "ωB97X-D3(BJ) relaxations and vibrations, and single points in four functionals, in PySCF, 2 runs (4 atoms): 15 to 22 s each on 4 vCPUs (AMD EPYC).", "search for a reaction's path, with the learned potential OrbMol-v2, 4 runs (10 atoms): 167 to 482 s each on 16 vCPUs (AMD EPYC, Intel Xeon).", "ωB97X-D3(BJ) single points along a path, and a saddle search from its top, in PySCF (10 atoms): 5,818 s on 8 vCPUs (AMD EPYC).", "ωB97X-V single points along a path, and a saddle search from its top, in PySCF (10 atoms): 4,544 s on 32 vCPUs (AMD EPYC).", "ωB97X-D3(BJ) saddle search and vibrations, and single points in four functionals, in PySCF, 2 runs (10 atoms): 1,873 to 18,043 s each on 8 vCPUs (AMD EPYC).", "ωB97X-D3(BJ) single points along a path, in PySCF (10 atoms): 1,522 s on 8 vCPUs (Intel Xeon).", "ωB97X-V saddle search and vibrations, and single points in four functionals, in PySCF (10 atoms): 1,388 s on 32 vCPUs (Intel Xeon).", "ωB97X-D3(BJ) relaxation of a complex, its vibrations, and single points in four functionals, in PySCF, 2 runs (10 atoms): 1,497 to 1,789 s each on 8 vCPUs (AMD EPYC).", "ωB97X-V relaxation of a complex, its vibrations, and single points in four functionals, in PySCF, 2 runs (10 atoms): 1,393 to 2,221 s each on 32 vCPUs (AMD EPYC).", "CCSD(T) in a triple-zeta basis, and MP2 in that and a quadruple-zeta one, in PySCF, 2 runs (6 to 10 atoms): 1,188 to 7,165 s each on 16 vCPUs (AMD EPYC, Intel Xeon).", "CCSD(T) in a triple-zeta basis, and MP2 in that and a quadruple-zeta one, in PySCF, 2 runs (4 atoms): 7 to 49 s each on 4 vCPUs (AMD EPYC).", "CCSD(T) in a triple-zeta basis, and MP2 in that and a quadruple-zeta one, in PySCF (6 atoms): 1,291 s on 8 vCPUs (AMD EPYC)."]}